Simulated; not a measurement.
{"material": "Au2TiAl", "structure_type": "Heusler", "space_group": "Fm-3m (225)", "method": "Plane-wave PAW DFT, on a perfect, fully ordered crystal. r²SCAN, PBEsol and RPBE each relaxed it at 0 K within its space group, and searched its primitive cell for a lower electronic or magnetic state. Each keeps its own lattice. The main method is r²SCAN, whose lattice and moments any further method takes, with no such search. Spin–orbit coupling is left out unless it's named. The values are thermal means at 295 K over the interpolated bands' Fermi surface, of both spins. ρλ is the resistivity times the mean free path if every state has the same path, and at equal specularity and reflection a lower one usually means that walls and grain boundaries cost less. Its mean is that of the mean conductivity. The ballistic conductance is per area of the named plane. Sheets are counted in the double-zone scheme where the space group sticks bands together. A separate HSE06 run did search for a lower state, and the doubts give its result. These values have no lab check of their own.", "conventional_cell_by_method": {"r²SCAN": {"a_A": 6.4121}, "PBEsol": {"a_A": 6.377}, "RPBE": {"a_A": 6.5081}}, "primitive_cell_in_r²SCAN": {"vectors_A": [[0.0, 3.2061, 3.2061], [3.2061, 0.0, 3.2061], [3.2061, 3.2061, 0.0]], "fractional_sites": [["Ti", 0.5, 0.5, 0.5], ["Al", 0.0, 0.0, 0.0], ["Au", 0.75, 0.75, 0.75], ["Au", 0.25, 0.25, 0.25]]}, "doubts": ["Some of these results are doubtful; see the notes after them."], "by_method": {"r²SCAN": {"rho_lambda_1e-16_ohm_m2": 13.4, "ballistic_conductance_1e15_S_m2": {"(001)": 0.536, "(110)": 0.554, "(111)": 0.59, "mean over all planes": 0.561}, "area_of_both_spins_per_A2": 22.9, "mean_speed_1e5_m_s": 5.84, "states_per_eV_and_atom": 0.42}, "PBEsol": {"rho_lambda_1e-16_ohm_m2": 12.1, "ballistic_conductance_1e15_S_m2": {"(001)": 0.592, "(110)": 0.613, "(111)": 0.646, "mean over all planes": 0.618}, "area_of_both_spins_per_A2": 25.2, "mean_speed_1e5_m_s": 5.31, "states_per_eV_and_atom": 0.522}, "RPBE": {"rho_lambda_1e-16_ohm_m2": 13.2, "ballistic_conductance_1e15_S_m2": {"(001)": 0.542, "(110)": 0.56, "(111)": 0.594, "mean over all planes": 0.567}, "area_of_both_spins_per_A2": 23.1, "mean_speed_1e5_m_s": 5.14, "states_per_eV_and_atom": 0.521}, "r²SCAN with spin–orbit coupling": {"rho_lambda_1e-16_ohm_m2": 13.6, "ballistic_conductance_1e15_S_m2": {"(001)": 0.527, "(110)": 0.544, "(111)": 0.58, "mean over all planes": 0.552}, "area_of_both_spins_per_A2": 22.5, "mean_speed_1e5_m_s": 5.8, "states_per_eV_and_atom": 0.417}, "LAK": {"rho_lambda_1e-16_ohm_m2": 13.4, "ballistic_conductance_1e15_S_m2": {"(001)": 0.535, "(110)": 0.552, "(111)": 0.587, "mean over all planes": 0.559}, "area_of_both_spins_per_A2": 22.8, "mean_speed_1e5_m_s": 6.06, "states_per_eV_and_atom": 0.399}, "TASK": {"rho_lambda_1e-16_ohm_m2": 13.5, "ballistic_conductance_1e15_S_m2": {"(001)": 0.526, "(110)": 0.546, "(111)": 0.584, "mean over all planes": 0.554}, "area_of_both_spins_per_A2": 22.6, "mean_speed_1e5_m_s": 6.27, "states_per_eV_and_atom": 0.39}, "HSE06": {"rho_lambda_1e-16_ohm_m2": 13.4, "ballistic_conductance_1e15_S_m2": {"(001)": 0.527, "(110)": 0.547, "(111)": 0.59, "mean over all planes": 0.558}, "area_of_both_spins_per_A2": 22.7, "mean_speed_1e5_m_s": 7.26, "states_per_eV_and_atom": 0.335}}, "mean_rho_lambda": {"range_across_methods_as_percent_of_their_mean": 11.0, "over_copper's_in_the_same_functional": {"r²SCAN": 2.03, "PBEsol": 1.86, "RPBE": 1.91, "r²SCAN with spin–orbit coupling": 2.07, "LAK": 2.03, "TASK": 2.06, "HSE06": 2.04}}, "sheets_in_r²SCAN_at_0_K_with_at_least_1_percent_of_the_area": [{"copies": 1, "form": "open", "percent_of_the_area": 100.0, "mean_speed_1e5_m_s": 5.86}], "percent_of_the_projected_states_within_0.1_eV_of_the_Fermi_level_in_r²SCAN": {"Ti s": 3, "Ti p": 1, "Ti d": 66, "Al s": 1, "Al p": 12, "Au s": 4, "Au p": 3, "Au d": 10}, "notes_on_the_results": {"doubts": ["Its lattice has imaginary harmonic phonons at 295 K in r²SCAN, PBEsol and r²SCAN with spin–orbit coupling, of up to 3.5i meV. Whether the real crystal keeps this structure wasn't calculated.", "In HSE06 the program warned of a possible lower state, with a gap or unpaired spins, though true metals can get that warning too. A search of the primitive cell found one 0.13 meV an atom lower, with moments of up to 0.14 µB. All other HSE06 values here are of the higher state. In HSE06 the lower one's mean ρλ is 13.8e-16 Ω m², or 1.03 times the higher one's. Hybrids tend to overstate metals' magnetism, and no finer mesh was tried, so the real crystal may have no such state."]}, "run_times": ["r²SCAN relaxation of the crystal, with a search for lower electronic states, in the DFT code (4 atoms): 152 s on 32 vCPUs (AMD EPYC).", "PBEsol relaxation of the crystal, with a search for lower electronic states, in the DFT code (4 atoms): 25 s on 32 vCPUs (AMD EPYC).", "RPBE relaxation of the crystal, with a search for lower electronic states, in the DFT code (4 atoms): 29 s on 32 vCPUs (AMD EPYC).", "r²SCAN Fermi surface, in the DFT code (4 atoms): 14 s on 16 vCPUs (AMD EPYC).", "PBEsol Fermi surface, in the DFT code (4 atoms): 8 s on 16 vCPUs (AMD EPYC).", "RPBE Fermi surface, in the DFT code (4 atoms): 13 s on 16 vCPUs (AMD EPYC).", "r²SCAN with spin–orbit coupling Fermi surface, in the DFT code (4 atoms): 22 s on 16 vCPUs (AMD EPYC).", "LAK Fermi surface, in the DFT code (4 atoms): 15 s on 16 vCPUs (AMD EPYC).", "TASK Fermi surface, in the DFT code (4 atoms): 13 s on 16 vCPUs (AMD EPYC).", "HSE06 Fermi surface, in the DFT code (4 atoms): 22 s on 16 vCPUs (AMD EPYC).", "HSE06 Fermi surface after a search for lower electronic states, in the DFT code (4 atoms): 195 s on 16 vCPUs (AMD EPYC)."]}